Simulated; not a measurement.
{"formula": "La2Ni4AuSi3", "space_group": "P-4m2", "property": "plasma frequency and Fermi velocity", "method": {"name": "r²SCAN", "program": "The DFT code and BoltzTraP2 26.3.1", "known_error": "In our tests on 28 metals, its plasma frequencies missed the measured ones by 13% in the median and were mostly too high, most of all in the magnets Fe and FeSn, at 1.7 and 2.6 times the measured."}, "notes": ["BoltzTraP2 interpolated the bands from 312 irreducible k-points. The sums over the Fermi surface are at 300 K, without spin–orbit coupling. The plasma frequency is Drude's, unscreened. All electrons are taken to have one mean free path λ, which isn't calculated. Correlations that make electrons heavier are left out."], "structure": {"cell": {"a": 4.151, "c": 9.713}, "sites": [["La", "2g", 0, 0.5, 0.2469], ["Ni", "1a", 0, 0, 0], ["Ni", "1b", 0.5, 0.5, 0], ["Ni", "2g", 0, 0.5, 0.645], ["Au", "1c", 0.5, 0.5, 0.5], ["Si", "1d", 0, 0, 0.5], ["Si", "2g", 0, 0.5, 0.8845]], "relaxed_in": "r²SCAN", "starting_structure": "a guess, made by putting other elements into a known structure and scaling its cell"}, "values": {"plasma_frequency_eV": 4.06, "rms_fermi_velocity_1e5_m_per_s": 3.8, "resistivity_times_mean_free_path_1e-16_ohm_m2": 12.4, "lowest_plasma_frequency_eV": 2.56, "highest_plasma_frequency_eV": 4.64, "resistivity_times_mean_free_path_along_best_axis_1e-16_ohm_m2": 9.72, "resistivity_times_mean_free_path_along_worst_axis_1e-16_ohm_m2": 27.0}, "ground_state": {"method": "r²SCAN", "program": "dft", "energy_above_hull_meV_per_atom": 114, "magnetic_order": "none"}, "notes_on_the_results": {"notes": ["The plasma frequency is 4.64 eV in the ab plane and 2.56 along c, with a root mean square of 4.06. On their own k-mesh, these sums have 0.73 states per eV and atom at the Fermi level.", "The resistivity times λ is 9.72 × 10⁻¹⁶ Ω m² in the ab plane and 27.0 along c, with a harmonic mean of 12.4."]}, "run_times": {"this_property": ["r²SCAN single point with band energies (10 atoms, 256 k-points, bands at 56 k-points): 32 s on 4 vCPUs (AMD EPYC).", "r²SCAN single point with band energies, 4 runs (10 atoms, 256 k-points): from 12 s (bands at 126 k-points) to 24 s (bands at 320 k-points) on 16 vCPUs (AMD EPYC), summing to 74 s.", "BoltzTraP2, band interpolation and Boltzmann transport, 3 runs (10 atoms, 7 bands): from 4 s (56 irreducible k-points) to 5 s (312 irreducible k-points) on 4 vCPUs (AMD EPYC), summing to 13 s.", "Together these used 23 vCPU-minutes."]}}